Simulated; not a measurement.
{"formula": "CuCr4GeS8", "space_group": "F-43m", "property": "magnetic ground state among collinear orders", "method": {"name": "r²SCAN", "program": "dft", "known_error": "On metals of V to Ni other than oxides and halides in our tests, it told rightly whether a magnet has a net moment or is an antiferromagnet in 82 of 96, made strong magnets' net moments 14% too large on average, and gave moments to 13 of 22 that have no magnetic order. Its competing phases and elements may have used one too. Put on one zero, their energies agreed within 0.13 meV per atom in nine of ten, but about one magnetic run in fifty ended in another state."}, "notes": ["The moments are spins alone, and a site's is that within a sphere whose radius is about 0.4 of its atom's shortest bond.", "A label such as S1 counts that element's sites, in the structure's order.", "Moments that are too large can reverse the polarisation's sign, as they do in iron.", "In our tests r²SCAN made most magnetic metals' net moments too large, a few by over half. A weak moment can be several times too large, and even a large one may not be real.", "Without a U, r²SCAN can turn an insulating sulfide or selenide with moments into a metal, as r²SCAN did GaV₄S₈ in our tests, though most such metals had no gap in HSE06 either."], "caution": "Some of these results are doubtful; see the notes after them.", "structure": {"cell": {"a": 9.994}, "sites": [["Cu", "4a", 0, 0, 0], ["Cr", "16e", 0.6287, 0.6287, 0.6287], ["Ge", "4c", 0.25, 0.25, 0.25], ["S", "16e", 0.387, 0.387, 0.387], ["S", "16e", 0.8669, 0.8669, 0.8669]], "relaxed_in": "r²SCAN", "starting_structure": "a guess, made by putting other elements into another crystal's structure, and relaxing or resizing it with learned potentials"}, "values": {"magnetic_order": "ferromagnetic", "kind_of_order_is_decided_in_this_method": true, "net_moment_μB_per_formula_unit": 11.18, "magnetisation_T": 0.52, "site_moments_μB": {"Cu": -0.06, "Cr": 2.7, "Ge": -0.08, "S1": -0.1, "S2": -0.07}, "spin_polarisation_at_fermi_level_percent": -9, "list_of_orders": [{"order": "parallel spins", "energy_meV_per_magnetic_atom": 0}, {"order": "spins opposed in 2/3 of the Cr–Cr pairs at 3.43 Å, none at 3.64 Å and 2/3 at 6.12 Å", "energy_meV_per_magnetic_atom": 13.1}, {"order": "spins opposed in half of the Cr–Cr pairs at 3.43 Å, none at 3.64 Å and half at 6.12 Å", "energy_meV_per_magnetic_atom": 16.1}, {"order": "spins opposed in none of the Cr–Cr pairs at 3.43 Å, 2/3 at 3.64 Å and 2/3 at 6.12 Å", "energy_meV_per_magnetic_atom": 35}]}, "ground_state": {"method": "r²SCAN", "program": "dft", "energy_above_hull_meV_per_atom": 4}, "notes_on_the_results": {"notes": ["By their coarse meshes of k-points, the list's energies can be several meV off.", "The polarisation is averaged over about 0.1 eV, and is negative since it favours the minority spin.", "This is the lowest state found from seven collinear starts. The list's distances and energies, per Cr, are from rougher runs with fewer k-points, on the structure relaxed from parallel spins. With the two compared states relaxed and with the full k-points, the best other state lies 5.7 meV per Cr higher. The list leaves out further states, from +40 up.", "It isn't a half-metal: the minority spin has a gap of 0.19 eV, but the Fermi level lies 0.19 eV below it."]}}